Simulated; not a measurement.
{"series": "Paramagnetic P on a site of N, at the charge +1, with S = 1/2", "what_changes": "the host or the site, and with them perhaps the atom that holds the spin", "about": "These values are gathered from the members' own records, and the series may have further members that aren't given here. A pair of members is compared in the methods that have both. The methods disagree on it if two put it in opposite orders, each by more than any stated margin, and it's otherwise too close to tell if one is within that margin. Signs are counted likewise. A percentage is null where the mean size is within the margin. Agreement between methods doesn't show that they're right.", "quantities": [{"quantity": "the isotropic hyperfine coupling of ³¹P, in MHz", "methods_and_checks": ["These are calculated by DFT in VASP, in HSE06, a dielectric-dependent PBE0, r²SCAN and PBEsol, all at HSE06's static structure, with no spin–orbit coupling. Even in the hybrids, a small isotropic part can be off by tens of per cent or more for that reason, as each record's tests on radicals show. Each cell has one k-point. For the same spin density a coupling goes as 1/S. Against measured couplings, HSE06's median error in size was 7% for nuclei other than transition-metal guests' own, which passed our check, and 39% for those, which missed it: d³ and d⁵ ions were too small, and the d⁷ and d⁸ ions of Co, Ni and Cu too large."], "members": [{"member": "P_N(+1) in wurtzite AlN", "HSE06": 41.5, "DD-PBE0": 35.0, "r²SCAN": 86.3}, {"member": "P_N(+1) in wurtzite GaN", "note": "In PBEsol this coupling differs between the one k-point and a mesh by 13% of the larger.", "HSE06": 28.4, "DD-PBE0": 24.5, "r²SCAN": 68.3}, {"member": "P_N(+1) in β-Si₃N₄", "note": "on site 1 of N's 2 kinds (3 Si at a mean 1.73 Å in the crystal); never the lowest charge", "HSE06": 258.0, "DD-PBE0": 252.0, "r²SCAN": 331.0}]}, {"quantity": "the net spin in the space that is nearer to the guest than to any other atom, in electrons", "methods_and_checks": ["These are calculated by DFT in VASP, in HSE06, a dielectric-dependent PBE0, r²SCAN and PBEsol, all at HSE06's static structure, with no spin–orbit coupling. Even in the hybrids, a small isotropic part can be off by tens of per cent or more for that reason, as each record's tests on radicals show. Each cell has one k-point. For the same spin density a coupling goes as 1/S. Against measured couplings, HSE06's median error in size was 7% for nuclei other than transition-metal guests' own, which passed our check, and 39% for those, which missed it: d³ and d⁵ ions were too small, and the d⁷ and d⁸ ions of Co, Ni and Cu too large."], "members": [{"member": "P_N(+1) in wurtzite AlN", "HSE06": 0.516, "DD-PBE0": 0.514, "r²SCAN": 0.485, "PBEsol": 0.433}, {"member": "P_N(+1) in wurtzite GaN", "HSE06": 0.351, "DD-PBE0": 0.318, "r²SCAN": 0.239, "PBEsol": 0.201}, {"member": "P_N(+1) in β-Si₃N₄", "note": "on site 1 of N's 2 kinds (3 Si at a mean 1.73 Å in the crystal); never the lowest charge", "HSE06": 0.64, "DD-PBE0": 0.641, "r²SCAN": 0.629, "PBEsol": 0.57}], "agreement": {"margin": 0.02, "all methods": {"on_each_member's_sign": {"agree": 3, "disagree": 0}, "on_each_pair's_order": {"agree": 3, "disagree": 0}}, "DD-PBE0 against HSE06": {"on_each_member's_sign": {"agree": 3, "disagree": 0}, "on_each_pair's_order": {"agree": 3, "disagree": 0}, "mean_difference": -0.0113, "mean_absolute_difference_as_percent_of_the_mean_size": 2.4, "mean_absolute_difference_in_changes_between_members_as_percent_of_their_mean_size": 11.8}, "r²SCAN against HSE06": {"on_each_member's_sign": {"agree": 3, "disagree": 0}, "on_each_pair's_order": {"agree": 3, "disagree": 0}, "mean_difference": -0.0513, "mean_absolute_difference_as_percent_of_the_mean_size": 10.2, "mean_absolute_difference_in_changes_between_members_as_percent_of_their_mean_size": 34.9}, "PBEsol against HSE06": {"on_each_member's_sign": {"agree": 3, "disagree": 0}, "on_each_pair's_order": {"agree": 3, "disagree": 0}, "mean_difference": -0.101, "mean_absolute_difference_as_percent_of_the_mean_size": 20.1, "mean_absolute_difference_in_changes_between_members_as_percent_of_their_mean_size": 27.7}}}]}